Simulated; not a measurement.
{"series": "Diffusion of Cl in place of Co, with one Co vacancy, along grain boundaries of CoSi (B20)", "what_changes": "the boundary", "about": "These values are gathered from the members' own records, and the series may have further members that aren't given here. A pair of members is compared in the methods that have both. The methods disagree on it if two put it in opposite orders, each by more than any stated margin, and it's otherwise too close to tell if one is within that margin. Signs are counted likewise. A percentage is null where the mean size is within the margin. Agreement between methods doesn't show that they're right.", "quantities": [{"quantity": "migration barrier in the easiest direction, in eV", "methods_and_checks": ["Each migration barrier counts from the lowest state in its own cell, so a boundary that binds the mover can have a higher one than the crystal and still carry more. A migration barrier leaves out the cost of forming the defect. Antisites weren't sought beside a guest, while one of the host's own defects stands for any small group that was found with that atom less or more. Too few measurements could be compared to pass or fail our migration barriers in conducting compounds. The mean error of r²SCAN was 1.56 eV for 3 loosely measured activation energies of guests in films of TiN (205% of their size, with all of ours too high). Such measurements disagree widely, and a film may have open gaps between its grains."], "members": [{"member": "Σ5 (210) twin boundary"}, {"member": "Σ3 (112) twin boundary"}, {"member": "Σ3 (111) twin boundary"}]}, {"quantity": "segregation energy of the lowest state, in eV (negative where it's bound)", "methods_and_checks": ["Each migration barrier counts from the lowest state in its own cell, so a boundary that binds the mover can have a higher one than the crystal and still carry more. A migration barrier leaves out the cost of forming the defect. Antisites weren't sought beside a guest, while one of the host's own defects stands for any small group that was found with that atom less or more. Too few measurements could be compared to pass or fail our migration barriers in conducting compounds. The mean error of r²SCAN was 1.56 eV for 3 loosely measured activation energies of guests in films of TiN (205% of their size, with all of ours too high). Such measurements disagree widely, and a film may have open gaps between its grains. The perfect crystal's energy, from which a segregation energy counts, is corrected to a cell of 432 sites, by r²SCAN's change there, in every method. "], "members": [{"member": "Σ5 (210) twin boundary"}, {"member": "Σ3 (112) twin boundary"}, {"member": "Σ3 (111) twin boundary"}]}, {"quantity": "migration barrier in the easiest direction less the perfect crystal's, in eV", "methods_and_checks": ["Each migration barrier counts from the lowest state in its own cell, so a boundary that binds the mover can have a higher one than the crystal and still carry more. A migration barrier leaves out the cost of forming the defect. Antisites weren't sought beside a guest, while one of the host's own defects stands for any small group that was found with that atom less or more. Too few measurements could be compared to pass or fail our migration barriers in conducting compounds. The mean error of r²SCAN was 1.56 eV for 3 loosely measured activation energies of guests in films of TiN (205% of their size, with all of ours too high). Such measurements disagree widely, and a film may have open gaps between its grains."], "members": [{"member": "Σ5 (210) twin boundary"}, {"member": "Σ3 (112) twin boundary"}, {"member": "Σ3 (111) twin boundary"}]}, {"quantity": "activation energy of that mover's dilute flux in the easiest direction less the perfect crystal's, in eV (with the segregation energy counted)", "methods_and_checks": ["Each migration barrier counts from the lowest state in its own cell, so a boundary that binds the mover can have a higher one than the crystal and still carry more. A migration barrier leaves out the cost of forming the defect. Antisites weren't sought beside a guest, while one of the host's own defects stands for any small group that was found with that atom less or more. Too few measurements could be compared to pass or fail our migration barriers in conducting compounds. The mean error of r²SCAN was 1.56 eV for 3 loosely measured activation energies of guests in films of TiN (205% of their size, with all of ours too high). Such measurements disagree widely, and a film may have open gaps between its grains. The perfect crystal's energy, from which a segregation energy counts, is corrected to a cell of 432 sites, by r²SCAN's change there, in every method. "], "members": [{"member": "Σ5 (210) twin boundary"}, {"member": "Σ3 (112) twin boundary"}, {"member": "Σ3 (111) twin boundary"}]}]}